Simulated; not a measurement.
{"series": "Pairs of a vacancy of Al with a defect on a site of Al in θ-Al2O3, at the charge -2", "what_changes": "the partner", "about": "These values are gathered from the members' own records, and the series may have further members that aren't given here. A pair of members is compared in the methods that have both. The methods disagree on it if two put it in opposite orders, each by more than any stated margin, and it's otherwise too close to tell if one is within that margin. Signs are counted likewise. A percentage is null where the mean size is within the margin. Agreement between methods doesn't show that they're right.", "quantities": [{"quantity": "the relaxation volume with the Fermi level tied to the valence band's edge, in Å³", "methods_and_checks": ["Plane-wave PAW DFT, from supercells' stresses, with each method on its own lattice. Against measurements, and as a share of their mean size, HSE06 missed the volumes of 12 dopants in Si, Ge, GaAs and diamond by 20% on average, the pressure shifts of 16 levels in Si, Ge, GaAs and InP by 19%, and the traceless dipoles of 6 defects in Si and diamond by 26%, with every clear sign right. Most of those levels' shifts are largely the band's own. No other host was checked, and so no oxide or nitride."], "members": [{"member": "Hf on a site of Al", "HSE06": 5.0, "DD-r²SCAN": 4.4, "r²SCAN": 4.5}, {"member": "Si on a site of Al", "HSE06": -2.5, "DD-r²SCAN": -2.9, "r²SCAN": -2.7}], "agreement": {"margin": 0.7, "all methods": {"on_each_member's_sign": {"agree": 2, "disagree": 0}, "on_each_pair's_order": {"agree": 1, "disagree": 0}}, "DD-r²SCAN against HSE06": {"on_each_member's_sign": {"agree": 2, "disagree": 0}, "on_each_pair's_order": {"agree": 1, "disagree": 0}, "mean_difference": -0.5, "mean_absolute_difference_as_percent_of_the_mean_size": 13.3, "mean_absolute_difference_in_changes_between_members_as_percent_of_their_mean_size": 2.7}, "r²SCAN against HSE06": {"on_each_member's_sign": {"agree": 2, "disagree": 0}, "on_each_pair's_order": {"agree": 1, "disagree": 0}, "mean_difference": -0.35, "mean_absolute_difference_as_percent_of_the_mean_size": 9.3, "mean_absolute_difference_in_changes_between_members_as_percent_of_their_mean_size": 4.0}}}]}